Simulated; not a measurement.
{"series": "The size of Pt on a site of Al in crystals with a gap, at the charge -1", "what_changes": "the host", "about": "These values are gathered from the members' own records, and the series may have further members that aren't given here. A pair of members is compared in the methods that have both. The methods disagree on it if two put it in opposite orders, each by more than any stated margin, and it's otherwise too close to tell if one is within that margin. Signs are counted likewise. A percentage is null where the mean size is within the margin. Agreement between methods doesn't show that they're right.", "quantities": [{"quantity": "the relaxation volume with the Fermi level tied to the valence band's edge, in Å³", "methods_and_checks": ["Plane-wave PAW DFT, from supercells' stresses, with each method on its own lattice. Against measurements, and as a share of their mean size, HSE06 missed the volumes of 12 dopants in Si, Ge, GaAs and diamond by 20% on average, the pressure shifts of 16 levels in Si, Ge, GaAs and InP by 19%, and the traceless dipoles of 6 defects in Si and diamond by 26%, with every clear sign right. Most of those levels' shifts are largely the band's own. No other host was checked, and so no oxide or nitride."], "members": [{"member": "wurtzite AlN", "HSE06": 8.8, "DD-r²SCAN": 9.0, "r²SCAN": 8.8}, {"member": "α-Al2O3", "HSE06": 12.5, "DD-r²SCAN": 12.4, "r²SCAN": 12.7}], "agreement": {"margin": 0.7, "all methods": {"on_each_member's_sign": {"agree": 2, "disagree": 0}, "on_each_pair's_order": {"agree": 1, "disagree": 0}}, "DD-r²SCAN against HSE06": {"on_each_member's_sign": {"agree": 2, "disagree": 0}, "on_each_pair's_order": {"agree": 1, "disagree": 0}, "mean_difference": 0.05, "mean_absolute_difference_as_percent_of_the_mean_size": 1.4, "mean_absolute_difference_in_changes_between_members_as_percent_of_their_mean_size": 8.1}, "r²SCAN against HSE06": {"on_each_member's_sign": {"agree": 2, "disagree": 0}, "on_each_pair's_order": {"agree": 1, "disagree": 0}, "mean_difference": 0.1, "mean_absolute_difference_as_percent_of_the_mean_size": 0.9, "mean_absolute_difference_in_changes_between_members_as_percent_of_their_mean_size": 5.4}}}]}